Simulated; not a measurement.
{"formula": "La3Ga2Ge3", "space_group": "I4cm", "property": "Bader charges", "method": {"name": "r²SCAN, with Bader's analysis of the density", "program": "our DFT code", "known_error": "In our tests on over 100 crystals, our DFT code's and VASP's mean charges of an element differed by 0.01 e in the median, and by about 0.3 e at most, in perchlorates, where our DFT code's match a calculation with all the electrons."}, "notes": ["Sites are numbered by element in the order of the structure's list, and are given only where an element's atoms differ by 0.05 e or more.", "A Bader charge is not an oxidation state: in a salt it's usually smaller, and in an alloy it also counts how the atoms share the space.", "Our own script averages the atoms' charges, and gives any maximum of the density on a bond between two like atoms of a non-metal or metalloid to those atoms.", "Electrons between the atoms, as in an electride, count as an atom's unless the density has a maximum there."], "caution": "The crystal's structure or ground state is in some doubt; see the notes after the results.", "structure": {"cell": {"a": 8.207, "c": 11.667}, "sites": [["La", "4a", 0, 0, 0], ["La", "8c", 0.166, 0.666, 0.2429], ["Ga", "8c", 0.1352, 0.6352, 0.9382], ["Ge", "4a", 0, 0, 0.2528], ["Ge", "8c", 0.1463, 0.6463, 0.5453]], "relaxed_in": "r²SCAN", "starting_structure": "a guess, made by putting other elements into another crystal's structure, and relaxing or resizing it with learned potentials"}, "values": {"mean_charges_e": {"La": 1.42, "Ga": -0.4, "Ge": -1.16}, "charges_of_unlike_sites_e": {"La1": 1.39, "La2": 1.44, "Ge1": -1.4, "Ge2": -1.03}, "mean_basin_volumes_Å3": {"La": 23.2, "Ga": 22.3, "Ge": 27.4}}, "ground_state": {"method": "r²SCAN", "program": "our DFT code", "energy_above_hull_meV_per_atom": 26, "magnetic_order": "none"}, "notes_on_the_results": {"notes": ["The remaining notes are on the crystal's structure and ground state.", "Another structure of this formula, one built by analogy with a form of Er₃Ga₂Ge₃, in space group Cmcm, lies 14 meV per atom below the crystal."]}, "run_times": {"this_property": ["Our DFT code, r²SCAN single point with Bader charges (16 atoms, 6×6×6 k-mesh): 2.0 min on 4 vCPUs (Intel Xeon)."]}}